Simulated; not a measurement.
{"material": "C2/m NiPS₃(001) on Fd-3m ZnFe₂O₄(111)", "family": "junctions of semiconductors and insulators", "design": {"substrate": "ZnFe2O4", "film": "NiPS3", "fit": 1}, "method": "One abrupt interface between two stoichiometric slabs in vacuum, at 0 K, with the film strained to the substrate. Indices are on the axes of each space group's standard setting. Each crystal was relaxed beforehand in r²SCAN+rVV10 in VASP. The learned potential PET-MAD ranked its faces and endings, and with D3 chose the arrangement, and but for magnetic metals and some other magnets set the film's thinning and inner displacements and each slab's far face, which DFT holds as they are. r²SCAN+rVV10 in our DFT code (PAW, 480 eV, dipole correction) relaxed up to 6 Å on each side of the interface, and the same atoms of each slab alone, for up to three pairs of endings. The values are those of the pair with the highest work of separation less the cost of its two cuts, which is the potential's less what the bare slabs gain in DFT. Band edges are those of the unstrained bulk crystals in HSE06, plus any spin–orbit shift from r²SCAN in VASP, lined up by the atoms' potentials in each slab's middle, and followed to the interface along any field there.", "check_against_measurements": {"summary": "The valence offsets were compared with published measurements on 103 pairs, whatever face was measured, and the conduction offsets on 40, many of them derived from measured gaps. They were 0.91 and 0.93 eV off (root mean square). Half of the valence offsets were within 0.38 eV, but 19 missed by over 1 eV, and the worst by 3.9 eV. Sorted afterwards, those with a face that is said to be made neutral by a partly filled plane, or with a warning of a field, did no better than predicting no change, and those with a gap of over 6 eV were about 1.2 eV off. The work and the dipole are unchecked. About a fifth of the library was added after this comparison: most of its magnets, ordered alloys and semimetals, every crystal of over 24 atoms, and those with Pr, Nd or a noble gas.", "properties": {"valence offset": {"bar": "missed, with a mean error in a change of 0.92 eV, against a bar of 0.35 and 1.76 for predicting no change", "least_change_taken_as_resolved": "0.95 eV"}, "conduction offset": {"bar": "missed, with a mean error in a change of 0.70 eV, against a bar of 0.35 and 1.42 for predicting no change", "least_change_taken_as_resolved": "0.95 eV"}}}, "known_limit": "Our DFT code often warns that a k-mesh, which is shifted off Γ, lacks the crystal's symmetry. For 107 bulk crystals with that warning, the HSE06 gaps were within 0.1 eV of VASP's. Its effect on the slabs is untested.", "warnings": ["HSE06 can miss a magnet's gap by over 1 eV. It makes those of iron(III)'s and chromium(III)'s oxides too wide, and those of manganese(II)'s compounds too narrow.", "Only one relative direction of the two magnets' spins was tried.", "Nothing tests how far the two crystals would react in time, or whether this interface could be grown. Other faces, endings or oxygen contents can give very different values."], "caution": "Some of these results are doubtful; see the notes after them.", "substrate": {"formula": "ZnFe2O4", "space_group": "Fd-3m", "lattice_lengths_A": [8.375, 8.375, 8.446], "face": "(111)", "cells_in_the_ending": 2, "outer_planes_before_relaxing": "O, Zn at 0.7 Å, Fe at 1.3 Å, Zn at 1.9 Å", "on_the_relaxed_bare_face": "each element's outermost atom lies at a depth of 0.0 Å for O, 1.1 Å for Fe and 1.2 Å for Zn", "space_group_note": "The group is that without the spins. The cell was relaxed in a magnetic order of lower symmetry.", "hse06_gap_eV": 2.89, "r2scan_rvv10_gap_without_spin_orbit_coupling_eV": 0.92, "spin_orbit_coupling_included": false, "bare_ionisation_energy_eV": 7.07, "bare_electron_affinity_eV": 4.18}, "film": {"formula": "NiPS3", "space_group": "C2/m", "lattice_lengths_A": [5.801, 10.041, 6.612], "face": "(001)", "cells_in_the_ending": 1, "outer_planes_before_relaxing": "S₆, P₂ at 0.5 Å, Ni₄ at 1.5 Å, P₂ at 2.6 Å", "on_the_relaxed_bare_face": "each element's outermost atom lies at a depth of 0.0 Å for S, 0.4 Å for P and 1.5 Å for Ni", "space_group_note": "The group is that without the spins. The cell was relaxed in a magnetic order of lower symmetry.", "note": "The lattice lengths are the unstrained crystal's, and the bare levels the strained film's.", "hse06_gap_eV": 2.99, "r2scan_rvv10_gap_without_spin_orbit_coupling_eV": 1.57, "spin_orbit_coupling_included": false, "bare_ionisation_energy_eV": 6.92, "bare_electron_affinity_eV": 3.93}, "fit": "1 cell of NiPS₃(001) on 2 of ZnFe₂O₄(111), with [100] along [1-10], in 61.1 Å² and 220 atoms; the film is strained by +2.7% and +2.1% in the plane and −2.6% along its normal", "values": {"valence_offset_eV": 0.18, "conduction_offset_eV": 0.29, "work_of_separation_J_per_m2": 0.75, "shortest_distance_across_A": 1.6, "interface_dipole_eV": 0.03, "alignment": "staggered (type II), with the lower conduction edge in ZnFe₂O₄ and the higher valence edge in NiPS₃"}, "standard_errors": {"work_of_separation_J_per_m2": 0.01, "valence_offset_eV": 0.05, "conduction_offset_eV": 0.05, "interface_dipole_eV": 0.05}, "definitions": {"valence_offset_eV": "The film's valence edge less the substrate's.", "conduction_offset_eV": "The film's conduction edge less the substrate's.", "work_of_separation_J_per_m2": "The energy to part the interface into two relaxed slabs, with the film still strained.", "shortest_distance_across_A": "The shortest distance between an atom of the substrate and one of the film.", "interface_dipole_eV": "How far joining raises the film's levels against the substrate's, from where a common vacuum level puts them.", "standard_errors": "Rough allowances for tied endings, a field in a slab, charge in r²SCAN's bands or a semimetal's gap on the k-mesh. They aren't statistical, and leave out the method's own error."}, "search": ["the learned potential PET-MAD, with D3's dispersion, relaxed 40 placings of 3 pairs of endings, and has a work of separation of 0.37 J/m² for this one", "ZnFe₂O₄(111) is made neutral by a partly filled outer plane, and ends, before relaxing and in 2 cells of its face, in O, Zn at 0.7 Å, Fe at 1.3 Å, Zn at 1.9 Å", "NiPS₃ ends, before relaxing and in one cell of its face, in S₆, P₂ at 0.5 Å, Ni₄ at 1.5 Å, P₂ at 2.6 Å", "the potential has no spin, and was given Ga in place of Fe and Mg in place of Ni", "in the search, magnetic NiPS₃ kept its bulk's structure throughout"], "other_endings": ["in the same DFT with ZnFe₂O₄ ending in O, Fe at 1.3 Å, Zn₂ at 1.9 Å, O₇ at 2.6 Å, which ranks 0.03 J/m² behind: valence offset +0.28 eV, conduction offset +0.38 eV, dipole +0.13 eV and work of separation 0.72 J/m², with a bare ionisation energy of 7.07 eV for ZnFe₂O₄ and P–O nearest across (its joined cell's furthest atom, of Zn, moved 1.14 Å; less sure, for a rearranged bare slab)", "in the same DFT with ZnFe₂O₄ ending in O, Fe at 1.3 Å, Zn₂ at 1.9 Å, O₇ at 2.5 Å, which ranks 0.22 J/m² behind: valence offset +1.10 eV, conduction offset +1.20 eV, dipole +0.79 eV and work of separation 0.52 J/m², with a bare ionisation energy of 7.23 eV for ZnFe₂O₄ and P–O nearest across (its joined cell's furthest atom, of O, moved 2.56 Å; less sure, for a rearranged joined cell and a rearranged bare slab)", "another pair of endings ties with the first, in this ranking or in the potential's alone, so its values could have come first"], "bonding": "shortest distance across 1.60 Å (P–O, the film's atom first); contacts within 1.17 times their covalent radii and 0.7 Å of both atoms' shortest: P–O 1.6 per nm² at 1.60 Å, S–Fe 1.6 per nm² at 2.45 Å, S–Zn 1.6 per nm² at 2.66 Å", "magnetism": ["bulk ZnFe₂O₄ is antiferromagnetic, with 4.1 µB on Fe, which came lowest from 2 collinear starts in VASP's r²SCAN before it was relaxed, by 27 meV for each magnetic atom; longer and non-collinear orders weren't tried, and the real crystal's may differ", "in our DFT code's spheres, which differ from VASP's, its magnetic atoms nearest the interface have 3.6 µB on Fe, against 3.4 µB on Fe at the bare face; inside the slab they have 3.9 µB on Fe", "ZnFe₂O₄'s cells are counted as magnetic ones, and its slab's moments needn't cancel", "ZnFe₂O₄'s edges leave out spin–orbit coupling", "bulk NiPS₃ is antiferromagnetic, with 1.4 µB on Ni, which came lowest from 10 collinear starts in VASP's r²SCAN before it was relaxed, though another nearly ties with it; longer and non-collinear orders weren't tried, and the real crystal's may differ", "in our DFT code's spheres, which differ from VASP's, its magnetic atoms nearest the interface have 1.4 µB on Ni, against 1.4 µB on Ni at the bare face; inside the slab they have 1.4 µB on Ni", "NiPS₃'s cells are counted as magnetic ones, and its slab's moments needn't cancel", "with spins started as in the bulk, the joined cell has 0.0 µB, and its parts 0.0"], "moments_of_the_structures_atoms_bohr_magnetons": [0.28, -0.0, 3.46, 0.0, -0.07, -0.27, 0.08, 0.14, 0.03, -0.15, -0.12, 3.8, -3.69, -3.78, 3.65, -3.78, -3.8, -0.1, -0.04, 0.19, 0.02, 0.08, 0.14, -0.06, -0.11, 0.0, 0.0, 3.85, 3.84, 0.0, 0.0, -0.12, -0.1, 0.1, 0.11, 0.12, 0.12, -0.11, -0.1, 3.89, -3.89, -3.89, 3.89, -3.89, -3.9, -0.11, -0.11, 0.11, 0.11, 0.11, 0.11, -0.11, -0.11, -0.0, 0.0, 3.89, 3.89, -0.0, -0.0, -0.11, -0.11, 0.11, 0.11, 0.11, 0.11, -0.11, -0.11, 3.89, -3.89, -3.89, 3.89, -3.89, -3.89, -0.11, -0.11, 0.11, 0.11, 0.11, 0.11, -0.11, -0.11, 0.0, 0.0, 3.89, 3.89, 0.0, 0.0, -0.11, -0.11, 0.11, 0.11, 0.11, 0.11, -0.11, -0.11, 3.89, -3.9, -3.89, 3.89, -3.9, -3.89, -0.11, -0.11, 0.12, 0.12, 0.11, 0.1, -0.11, -0.12, 0.0, 0.0, 3.87, 3.87, 0.0, 0.0, -0.11, -0.05, 0.15, 0.09, 0.03, 0.19, -0.05, -0.1, 3.67, -3.77, -3.69, 3.78, -3.84, -3.81, -0.16, -0.12, 0.01, 0.19, 0.14, -0.28, -0.06, 0.0, 3.63, -0.01, 0.08, 0.0, -0.0, 0.07, -0.07, -0.07, 0.07, 0.0, -0.0, 1.4, -1.4, -1.4, 1.4, 0.0, -0.0, -0.08, 0.08, 0.08, -0.08, 0.0, -0.0, 0.0, -0.0, 0.08, -0.08, -0.08, 0.08, 0.0, -0.0, 1.4, -1.4, -1.4, 1.4, -0.0, 0.0, -0.08, 0.08, 0.08, -0.08, 0.0, -0.0, 0.0, -0.0, 0.07, -0.07, -0.08, 0.08, 0.0, 0.0, 1.4, -1.4, -1.4, 1.4, 0.0, 0.0, -0.07, 0.07, 0.08, -0.07, 0.0, 0.0, -0.0, -0.0, 0.06, -0.07, -0.08, 0.09, 0.0, 0.0, 1.4, -1.37, -1.38, 1.4, 0.0, 0.0, -0.06, 0.07, 0.1, -0.04, 0.0, 0.01], "structure": {"cell_A": [[5.922, 0.0, 0.0], [0.0, 10.315, 0.0], [0.0, 0.0, 64.0]], "symbols": "O Zn Fe Zn O O O O O O O Fe Fe Fe Fe Fe Fe O O O O O O O O Zn Zn Fe Fe Zn Zn O O O O O O O O Fe Fe Fe Fe Fe Fe O O O O O O O O Zn Zn Fe Fe Zn Zn O O O O O O O O Fe Fe Fe Fe Fe Fe O O O O O O O O Zn Zn Fe Fe Zn Zn O O O O O O O O Fe Fe Fe Fe Fe Fe O O O O O O O O Zn Zn Fe Fe Zn Zn O O O O O O O O Fe Fe Fe Fe Fe Fe O O O O O O O Zn Fe Zn O S S S S S S P P Ni Ni Ni Ni P P S S S S S S S S S S S S P P Ni Ni Ni Ni P P S S S S S S S S S S S S P P Ni Ni Ni Ni P P S S S S S S S S S S S S P P Ni Ni Ni Ni P P S S S S S S", "substrate_atoms": 140, "positions_from_the_learned_potential_A": [[3.7, 1.31, 7.5], [3.25, 10.25, 8.71], [4.37, 2.41, 8.71], [1.45, 4.38, 9.54], [4.48, 1.04, 10.06], [1.51, 6.21, 9.88], [5.76, 3.35, 9.64], [3.12, 3.44, 9.79], [2.8, 8.77, 9.8], [4.54, 6.1, 9.95], [1.6, 0.91, 10.04], [4.41, 4.43, 10.95], [0.09, 6.78, 11.0], [3.05, 7.05, 10.66], [1.71, 9.61, 11.1], [3.02, 1.81, 11.11], [0.08, 1.74, 10.97], [4.5, 2.75, 11.99], [1.43, 7.89, 11.9], [3.11, 5.35, 12.1], [5.81, 5.27, 12.15], [0.23, 0.15, 12.15], [2.92, 0.21, 12.28], [4.48, 7.67, 12.03], [1.5, 2.54, 12.12], [1.54, 4.41, 12.78], [4.54, 9.5, 12.74], [4.4, 6.14, 13.34], [1.49, 0.99, 13.42], [1.47, 7.86, 13.92], [4.45, 2.72, 13.96], [4.44, 4.57, 14.61], [1.48, 9.72, 14.61], [5.8, 6.93, 14.62], [3.08, 6.93, 14.62], [2.84, 1.77, 14.62], [0.12, 1.77, 14.62], [4.44, 9.58, 14.71], [1.48, 4.42, 14.71], [4.44, 7.85, 15.78], [5.92, 0.12, 15.78], [2.96, 0.12, 15.78], [1.48, 2.7, 15.78], [2.96, 5.27, 15.78], [5.92, 5.27, 15.78], [4.44, 6.13, 16.84], [1.48, 0.97, 16.84], [3.08, 8.78, 16.94], [5.8, 8.78, 16.94], [0.12, 3.62, 16.94], [2.84, 3.62, 16.94], [4.44, 0.82, 16.94], [1.48, 5.98, 16.94], [1.48, 7.84, 17.59], [4.44, 2.68, 17.59], [4.44, 9.55, 18.2], [1.48, 4.4, 18.2], [1.48, 0.95, 18.81], [4.44, 6.11, 18.81], [4.44, 7.97, 19.46], [1.48, 2.81, 19.46], [5.8, 0.01, 19.46], [3.08, 0.01, 19.46], [2.84, 5.17, 19.46], [0.12, 5.17, 19.46], [4.44, 2.66, 19.56], [1.48, 7.82, 19.56], [4.44, 0.94, 20.62], [5.92, 3.52, 20.62], [2.96, 3.52, 20.62], [1.48, 6.09, 20.62], [2.96, 8.67, 20.62], [5.92, 8.67, 20.62], [4.44, 9.53, 21.69], [1.48, 4.37, 21.69], [3.08, 1.86, 21.79], [5.8, 1.86, 21.79], [0.12, 7.02, 21.79], [2.84, 7.02, 21.79], [4.44, 4.22, 21.79], [1.48, 9.38, 21.79], [1.48, 0.92, 22.44], [4.44, 6.08, 22.44], [4.44, 2.64, 23.05], [1.48, 7.79, 23.05], [1.48, 4.35, 23.66], [4.44, 9.51, 23.66], [4.44, 1.05, 24.31], [1.48, 6.21, 24.31], [5.8, 3.41, 24.31], [3.08, 3.41, 24.31], [2.84, 8.57, 24.31], [0.12, 8.57, 24.31], [4.44, 6.06, 24.41], [1.48, 0.9, 24.41], [4.44, 4.34, 25.47], [5.92, 6.92, 25.47], [2.96, 6.92, 25.47], [1.48, 9.49, 25.47], [2.96, 1.76, 25.47], [5.92, 1.76, 25.47], [4.44, 2.61, 26.54], [1.48, 7.77, 26.54], [3.08, 5.26, 26.63], [5.8, 5.26, 26.63], [0.12, 0.1, 26.63], [2.84, 0.1, 26.63], [4.44, 7.62, 26.64], [1.48, 2.47, 26.64], [1.49, 4.31, 27.29], [4.44, 9.49, 27.3], [4.45, 6.04, 27.83], [1.45, 0.89, 27.9], [1.58, 7.86, 28.5], [4.5, 2.63, 28.48], [4.47, 4.5, 29.14], [1.53, 9.69, 29.2], [5.89, 6.81, 28.98], [3.18, 6.88, 29.11], [2.84, 1.78, 29.09], [0.15, 1.67, 29.15], [4.38, 9.48, 29.32], [1.54, 4.29, 29.28], [4.66, 7.76, 30.1], [0.08, 0.02, 30.54], [3.05, 0.26, 30.24], [1.46, 2.6, 30.29], [3.05, 5.29, 30.31], [0.07, 5.22, 30.17], [4.58, 6.15, 31.21], [1.59, 0.94, 31.3], [5.76, 8.63, 31.37], [0.16, 3.55, 31.48], [2.86, 3.66, 31.61], [4.46, 0.81, 31.38], [1.53, 5.94, 31.28], [4.44, 2.6, 31.89], [1.43, 4.48, 32.56], [0.26, 7.17, 32.43], [0.44, 5.66, 33.54], [5.36, 0.52, 56.5], [2.4, 5.68, 56.5], [2.32, 9.07, 56.49], [2.32, 2.28, 56.49], [5.28, 3.91, 56.49], [5.28, 7.44, 56.49], [3.33, 0.52, 56.06], [0.37, 5.68, 56.06], [3.34, 7.4, 55.01], [3.34, 3.96, 55.01], [0.38, 2.24, 55.01], [0.38, 9.12, 55.01], [3.35, 0.52, 53.96], [0.39, 5.68, 53.96], [4.36, 2.28, 53.53], [4.36, 9.07, 53.53], [1.4, 7.44, 53.53], [1.4, 3.91, 53.53], [1.32, 0.52, 53.52], [4.28, 5.68, 53.52], [3.4, 0.52, 50.34], [0.44, 5.68, 50.34], [0.37, 9.07, 50.33], [0.37, 2.28, 50.33], [3.33, 3.91, 50.33], [3.33, 7.44, 50.33], [1.38, 0.52, 49.9], [4.34, 5.68, 49.9], [1.39, 7.4, 48.85], [1.39, 3.96, 48.85], [4.35, 2.24, 48.85], [4.35, 9.12, 48.85], [1.4, 0.52, 47.8], [4.36, 5.68, 47.8], [2.4, 2.28, 47.37], [2.4, 9.07, 47.37], [5.37, 7.44, 47.37], [5.37, 3.91, 47.37], [5.29, 0.52, 47.36], [2.33, 5.68, 47.36], [1.45, 0.52, 44.18], [4.41, 5.68, 44.18], [4.34, 9.07, 44.17], [4.34, 2.28, 44.17], [1.38, 3.91, 44.17], [1.38, 7.44, 44.17], [5.35, 0.52, 43.74], [2.39, 5.68, 43.74], [5.36, 7.4, 42.69], [5.36, 3.96, 42.69], [2.4, 2.24, 42.69], [2.4, 9.12, 42.69], [5.36, 0.52, 41.64], [2.4, 5.68, 41.64], [0.45, 2.28, 41.21], [0.45, 9.07, 41.21], [3.41, 7.44, 41.21], [3.41, 3.91, 41.21], [3.34, 0.52, 41.2], [0.38, 5.68, 41.2], [5.42, 0.52, 38.02], [2.46, 5.68, 38.02], [2.39, 9.07, 38.01], [2.39, 2.28, 38.01], [5.35, 3.91, 38.01], [5.35, 7.44, 38.01], [3.4, 0.52, 37.58], [0.44, 5.68, 37.58], [3.4, 7.4, 36.53], [3.4, 3.96, 36.53], [0.44, 2.24, 36.53], [0.44, 9.12, 36.53], [3.41, 0.52, 35.48], [0.45, 5.68, 35.48], [4.42, 2.28, 35.04], [4.42, 9.07, 35.04], [1.46, 7.44, 35.04], [1.46, 3.91, 35.04], [1.39, 0.52, 35.04], [4.35, 5.68, 35.04]], "relaxed_positions_A": [[3.7, 1.31, 7.5], [3.25, 10.25, 8.71], [4.37, 2.41, 8.71], [1.45, 4.38, 9.54], [4.48, 1.04, 10.06], [1.51, 6.21, 9.88], [5.76, 3.35, 9.64], [3.12, 3.44, 9.79], [2.8, 8.77, 9.8], [4.54, 6.1, 9.95], [1.6, 0.91, 10.04], [4.41, 4.43, 10.95], [0.09, 6.78, 11.0], [3.05, 7.05, 10.66], [1.71, 9.61, 11.1], [3.02, 1.81, 11.11], [0.08, 1.74, 10.97], [4.5, 2.75, 11.99], [1.43, 7.89, 11.9], [3.11, 5.35, 12.1], [5.81, 5.27, 12.15], [0.23, 0.15, 12.15], [2.92, 0.21, 12.28], [4.48, 7.67, 12.03], [1.5, 2.54, 12.12], [1.54, 4.41, 12.78], [4.54, 9.5, 12.74], [4.4, 6.14, 13.34], [1.49, 0.99, 13.42], [1.47, 7.86, 13.92], [4.45, 2.72, 13.96], [4.44, 4.57, 14.61], [1.48, 9.72, 14.61], [5.8, 6.93, 14.62], [3.08, 6.93, 14.62], [2.84, 1.77, 14.62], [0.12, 1.77, 14.62], [4.44, 9.58, 14.71], [1.48, 4.42, 14.71], [4.44, 7.85, 15.78], [5.92, 0.12, 15.78], [2.96, 0.12, 15.78], [1.48, 2.7, 15.78], [2.96, 5.27, 15.78], [5.92, 5.27, 15.78], [4.44, 6.13, 16.84], [1.48, 0.97, 16.84], [3.08, 8.78, 16.94], [5.8, 8.78, 16.94], [0.12, 3.62, 16.94], [2.84, 3.62, 16.94], [4.44, 0.82, 16.94], [1.48, 5.98, 16.94], [1.48, 7.84, 17.59], [4.44, 2.68, 17.59], [4.44, 9.55, 18.2], [1.48, 4.4, 18.2], [1.48, 0.95, 18.81], [4.44, 6.11, 18.81], [4.44, 7.97, 19.46], [1.48, 2.81, 19.46], [5.8, 0.01, 19.46], [3.08, 0.01, 19.46], [2.84, 5.17, 19.46], [0.12, 5.17, 19.46], [4.44, 2.66, 19.56], [1.48, 7.82, 19.56], [4.44, 0.94, 20.62], [5.92, 3.52, 20.62], [2.96, 3.52, 20.62], [1.48, 6.09, 20.62], [2.96, 8.67, 20.62], [5.92, 8.67, 20.62], [4.44, 9.53, 21.69], [1.48, 4.37, 21.69], [3.08, 1.86, 21.79], [5.8, 1.86, 21.79], [0.12, 7.02, 21.79], [2.84, 7.02, 21.79], [4.44, 4.22, 21.79], [1.48, 9.38, 21.79], [1.48, 0.92, 22.44], [4.44, 6.08, 22.44], [4.44, 2.64, 23.05], [1.48, 7.79, 23.05], [1.48, 4.35, 23.66], [4.44, 9.51, 23.66], [4.44, 1.05, 24.31], [1.48, 6.21, 24.31], [5.8, 3.41, 24.31], [3.08, 3.41, 24.31], [2.84, 8.57, 24.31], [0.12, 8.57, 24.31], [4.44, 6.06, 24.41], [1.48, 0.9, 24.41], [4.44, 4.34, 25.47], [5.92, 6.92, 25.47], [2.96, 6.92, 25.47], [1.48, 9.49, 25.47], [2.96, 1.76, 25.47], [5.92, 1.76, 25.47], [4.44, 2.61, 26.54], [1.48, 7.77, 26.54], [3.08, 5.26, 26.63], [5.8, 5.26, 26.63], [0.12, 0.1, 26.63], [2.84, 0.1, 26.63], [4.44, 7.62, 26.64], [1.48, 2.47, 26.64], [1.49, 4.31, 27.33], [4.44, 9.48, 27.31], [4.44, 6.02, 27.88], [1.46, 0.86, 27.93], [1.6, 7.84, 28.5], [4.54, 2.62, 28.49], [4.5, 4.46, 29.17], [1.55, 9.65, 29.23], [5.93, 6.81, 29.04], [3.16, 6.87, 29.16], [2.91, 1.74, 29.11], [0.17, 1.68, 29.19], [4.43, 9.46, 29.31], [1.57, 4.3, 29.32], [4.69, 7.76, 30.18], [0.14, -0.0, 30.62], [3.12, 0.21, 30.27], [1.53, 2.56, 30.35], [3.08, 5.26, 30.4], [0.07, 5.17, 30.27], [4.59, 6.13, 31.25], [1.63, 0.92, 31.34], [5.82, 8.61, 31.45], [0.16, 3.5, 31.59], [2.9, 3.59, 31.67], [4.49, 0.8, 31.45], [1.57, 5.89, 31.47], [4.47, 2.55, 32.16], [1.47, 4.3, 32.7], [0.55, 7.26, 32.52], [0.25, 5.62, 33.53], [5.31, 0.54, 56.53], [2.35, 5.7, 56.53], [2.28, 9.1, 56.52], [2.28, 2.31, 56.52], [5.24, 3.94, 56.52], [5.24, 7.46, 56.52], [3.29, 0.54, 56.09], [0.33, 5.7, 56.09], [3.3, 7.42, 55.04], [3.3, 3.98, 55.04], [0.33, 2.26, 55.04], [0.33, 9.14, 55.04], [3.3, 0.54, 53.99], [0.34, 5.7, 53.99], [4.31, 2.31, 53.56], [4.31, 9.1, 53.56], [1.35, 7.46, 53.56], [1.35, 3.94, 53.56], [1.28, 0.54, 53.55], [4.24, 5.7, 53.55], [3.36, 0.54, 50.37], [0.4, 5.7, 50.37], [0.33, 9.1, 50.36], [0.33, 2.31, 50.36], [3.29, 3.94, 50.36], [3.29, 7.46, 50.36], [1.33, 0.54, 49.93], [4.3, 5.7, 49.93], [1.34, 7.42, 48.88], [1.34, 3.98, 48.88], [4.3, 2.26, 48.88], [4.3, 9.14, 48.88], [1.35, 0.54, 47.83], [4.31, 5.7, 47.83], [2.36, 2.31, 47.4], [2.36, 9.1, 47.4], [5.32, 7.46, 47.4], [5.32, 3.94, 47.4], [5.25, 0.54, 47.39], [2.29, 5.7, 47.39], [1.41, 0.54, 44.21], [4.37, 5.7, 44.21], [4.29, 9.1, 44.2], [4.29, 2.31, 44.2], [1.33, 3.94, 44.2], [1.33, 7.46, 44.2], [5.3, 0.54, 43.77], [2.34, 5.7, 43.77], [5.31, 7.42, 42.72], [5.31, 3.98, 42.72], [2.35, 2.26, 42.72], [2.35, 9.14, 42.72], [5.32, 0.54, 41.67], [2.36, 5.7, 41.67], [0.41, 2.31, 41.24], [0.41, 9.1, 41.24], [3.37, 7.46, 41.24], [3.37, 3.94, 41.24], [3.29, 0.54, 41.23], [0.33, 5.7, 41.23], [5.36, 0.56, 37.95], [2.32, 5.72, 37.98], [2.36, 9.17, 37.98], [2.36, 2.28, 37.97], [5.33, 3.96, 37.93], [5.31, 7.43, 37.97], [3.36, 0.56, 37.49], [0.35, 5.71, 37.39], [3.32, 7.44, 36.55], [3.34, 4.02, 36.58], [0.41, 2.23, 36.48], [0.38, 9.16, 36.5], [3.35, 0.51, 35.31], [0.26, 5.72, 35.13], [4.37, 2.25, 34.84], [4.36, 9.1, 34.94], [1.35, 7.58, 35.04], [1.45, 3.86, 35.1], [1.35, 0.54, 34.91], [4.08, 5.72, 35.15]], "largest_force_eV_per_A": 0.068}, "notes_on_the_results": {"warnings": ["ZnFe₂O₄'s bare levels, and so the dipole, are those of its partly filled plane, and may be far from a real surface's. So may the line-up, where the crystals hardly bond.", "The joined cell has rearranged, moving an atom of Zn in ZnFe₂O₄ by 2.5 Å, and another search could end elsewhere.", "Alone, the slab of ZnFe₂O₄ has rearranged, moving an atom of Zn by 2.1 Å, much as in the joined cell. Its bare levels are that slab's, and the work is measured against it."]}, "run_times": ["structure search with the learned potential PET-MAD and D3 (220 atoms): 1,348 s on 16 vCPUs (AMD EPYC).", "r²SCAN+rVV10 potentials and edges of a bulk crystal in our DFT code, 2 runs (14 to 20 atoms): 14 to 22 s each on 16 vCPUs (AMD EPYC).", "HSE06 band edges of a bulk crystal in our DFT code, 2 runs (14 to 20 atoms): 23 to 39 s each on 16 vCPUs (AMD EPYC, Intel Xeon).", "r²SCAN+rVV10 relaxation of a slab in our DFT code, 4 runs (220 atoms): 1,638 to 3,849 s each on 60 vCPUs (Intel Xeon).", "r²SCAN+rVV10 single point of a slab in our DFT code, 3 runs (220 atoms): 426 to 545 s each on 60 vCPUs (Intel Xeon).", "r²SCAN+rVV10 relaxation of a slab in our DFT code, 4 runs (80 to 140 atoms): 267 to 1,783 s each on 16 vCPUs (Intel Xeon).", "r²SCAN+rVV10 single point of a slab in our DFT code, 4 runs (80 to 140 atoms): 84 to 407 s each on 16 vCPUs (Intel Xeon)."]}